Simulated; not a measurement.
{"series": "Local modes of Sn_Si–H_i in silicon, by charge", "what_changes": "the charge", "about": "These values are gathered from the members' own records, and the series may have further members that aren't given here. A pair of members is compared in the methods that have both. The methods disagree on it if two put it in opposite orders, each by more than any stated margin, and it's otherwise too close to tell if one is within that margin. Signs are counted likewise. A percentage is null where the mean size is within the margin. Agreement between methods doesn't show that they're right.", "quantities": [{"quantity": "the harmonic wavenumber of the highest local vibrational mode of the defect's light atoms and their neighbours, in cm⁻¹", "methods_and_checks": ["Plane-wave PAW DFT in VASP, by finite displacements, in cells of 64 to 224 sites. Each method relaxes the defect itself, on one fixed lattice. A mode counts as local only outside the host's phonon bands, so a defect with none may still vibrate faster than one whose mode lies in a gap between them. Another method's value is for the mode that is highest in r²SCAN, though it may not be that method's own highest. It's r²SCAN's value times their ratio, which may be from a smaller cell or fewer k-points. A small v is a vacancy. For modes of H, r²SCAN passed a check against 43 measured lines, mostly stretches, in Si, Ge, III–V and II–VI compounds and oxides. Taking the anharmonic fundamental where one is given, it was 3.3% off on average and 12% at worst, and its changes between defects in one host were 15% off, with the right sign in all 61 that were over 3%. Ten of those stretches have only a harmonic value, which was 5% too high on average. With the same anharmonic shifts, HSE06 was about 4% off (mostly too high), PBEsol 6% (mostly too low) and RPBE 3%."], "members": [{"member": "-1", "note": "In r²SCAN it lies 168% above the host's phonon bands. The light atom with the largest share is H (98%), which is nearest to Si at 1.62 Å.", "r²SCAN": 1389.0, "HSE06": 1364.0, "PBEsol": 1255.0, "RPBE": 1318.0}, {"member": "+1", "note": "In r²SCAN it lies 315% above the host's phonon bands. The light atom with the largest share is H (98%), which is nearest to Si at 1.53 Å and Sn at 1.84 Å.", "r²SCAN": 2157.0, "HSE06": 2162.0, "PBEsol": 1959.0, "RPBE": 2061.0}], "agreement": {"margin": 10.0, "all methods": {"on_each_member's_sign": {"agree": 2, "disagree": 0}, "on_each_pair's_order": {"agree": 1, "disagree": 0}}, "HSE06 against r²SCAN": {"on_each_member's_sign": {"agree": 2, "disagree": 0}, "on_each_pair's_order": {"agree": 1, "disagree": 0}, "mean_difference": -10.0, "mean_absolute_difference_as_percent_of_the_mean_size": 0.8, "mean_absolute_difference_in_changes_between_members_as_percent_of_their_mean_size": 3.9}, "PBEsol against r²SCAN": {"on_each_member's_sign": {"agree": 2, "disagree": 0}, "on_each_pair's_order": {"agree": 1, "disagree": 0}, "mean_difference": -166.0, "mean_absolute_difference_as_percent_of_the_mean_size": 9.4, "mean_absolute_difference_in_changes_between_members_as_percent_of_their_mean_size": 8.3}, "RPBE against r²SCAN": {"on_each_member's_sign": {"agree": 2, "disagree": 0}, "on_each_pair's_order": {"agree": 1, "disagree": 0}, "mean_difference": -83.5, "mean_absolute_difference_as_percent_of_the_mean_size": 4.7, "mean_absolute_difference_in_changes_between_members_as_percent_of_their_mean_size": 3.3}}}]}